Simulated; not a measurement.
{"formula": "Pd5Si", "space_group": "C2/m", "property": "Bader charges", "method": {"name": "r²SCAN, with Bader's analysis of the density", "program": "our DFT code", "known_error": "In our tests on over 100 crystals, our DFT code's and VASP's mean charges of an element differed by 0.01 e in the median, and by about 0.3 e at most, in perchlorates, where our DFT code's match a calculation with all the electrons."}, "notes": ["Sites are numbered by element in the order of the structure's list, and are given only where an element's atoms differ by 0.05 e or more.", "A Bader charge is not an oxidation state: in a salt it's usually smaller, and in an alloy it also counts how the atoms share the space.", "Our own script averages the atoms' charges, and gives any maximum of the density on a bond between two like atoms of a non-metal or metalloid to those atoms.", "Electrons between the atoms, as in an electride, count as an atom's unless the density has a maximum there."], "structure": {"cell": {"a": 8.913, "b": 4.209, "c": 5.367, "beta": 119.7}, "sites": [["Pd", "2a", 0, 0, 0], ["Pd", "4i", 0.3658, 0, 0.2174], ["Pd", "4i", 0.2986, 0, 0.6733], ["Si", "2c", 0, 0, 0.5]], "relaxed_in": "r²SCAN", "starting_structure": "a guess, made by putting other elements into a known structure and scaling its cell"}, "values": {"mean_charges_e": {"Pd": -0.2, "Si": 1.01}, "charges_of_unlike_sites_e": {"Pd1": -0.14, "Pd2": -0.2, "Pd3": -0.24}, "mean_basin_volumes_Å3": {"Pd": 15.4, "Si": 10.3}}, "ground_state": {"method": "r²SCAN", "program": "our DFT code", "energy_above_hull_meV_per_atom": 64, "magnetic_order": "none"}, "notes_on_the_results": {"notes": ["The remaining notes are on the crystal's structure and ground state.", "Another structure of this formula, one built by analogy with a form of Pd₅Ge, in space group C2/m too but with its atoms arranged differently, lies 54 meV per atom below the crystal."]}, "run_times": {"this_property": ["Our DFT code, r²SCAN single point with Bader charges (6 atoms, 1,080 k-points): 36 s on 4 vCPUs (AMD EPYC)."]}}